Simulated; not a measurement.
{"material": "Fm-3m GeTe(100) on P6₃/mmc InGaO₃(11-20)", "family": "junctions of semiconductors and insulators", "design": {"substrate": "InGaO3", "film": "GeTe Fm-3m", "fit": 1}, "method": "One abrupt interface between two stoichiometric slabs in vacuum, at 0 K, with the film strained to the substrate. Indices are on the axes of each space group's standard setting. Each crystal was relaxed beforehand in r²SCAN+rVV10 in VASP. The learned potential PET-MAD ranked its faces and endings, and with D3 chose the arrangement, and but for magnetic metals and some other magnets set the film's thinning and inner displacements and each slab's far face, which DFT holds as they are. r²SCAN+rVV10 in our DFT code (PAW, 480 eV, dipole correction) relaxed up to 6 Å on each side of the interface, and the same atoms of each slab alone, for up to three pairs of endings. The values are those of the pair with the highest work of separation less the cost of its two cuts, which is the potential's less what the bare slabs gain in DFT. Band edges are those of the unstrained bulk crystals in HSE06, plus any spin–orbit shift from r²SCAN in VASP, lined up by the atoms' potentials in each slab's middle, and followed to the interface along any field there.", "check_against_measurements": {"summary": "The valence offsets were compared with published measurements on 103 pairs, whatever face was measured, and the conduction offsets on 40, many of them derived from measured gaps. They were 0.91 and 0.93 eV off (root mean square). Half of the valence offsets were within 0.38 eV, but 19 missed by over 1 eV, and the worst by 3.9 eV. Sorted afterwards, those with a face that is said to be made neutral by a partly filled plane, or with a warning of a field, did no better than predicting no change, and those with a gap of over 6 eV were about 1.2 eV off. The work and the dipole are unchecked. About a fifth of the library was added after this comparison: most of its magnets, ordered alloys and semimetals, every crystal of over 24 atoms, and those with Pr, Nd or a noble gas.", "properties": {"valence offset": {"bar": "missed, with a mean error in a change of 0.92 eV, against a bar of 0.35 and 1.76 for predicting no change", "least_change_taken_as_resolved": "0.95 eV"}, "conduction offset": {"bar": "missed, with a mean error in a change of 0.70 eV, against a bar of 0.35 and 1.42 for predicting no change", "least_change_taken_as_resolved": "0.95 eV"}}}, "known_limit": "Our DFT code often warns that a k-mesh, which is shifted off Γ, lacks the crystal's symmetry. For 107 bulk crystals with that warning, the HSE06 gaps were within 0.1 eV of VASP's. Its effect on the slabs is untested.", "warnings": ["Spin–orbit coupling may close or invert GeTe's gap, which these edges don't allow for, so they may be out by a few tenths of an eV.", "Nothing tests how far the two crystals would react in time, or whether this interface could be grown. Other faces, endings or oxygen contents can give very different values."], "caution": "Some of these results are doubtful; see the notes after them.", "substrate": {"formula": "InGaO3", "space_group": "P6_3/mmc", "lattice_lengths_A": [3.322, 3.322, 12.027], "face": "(11-20)", "cells_in_the_ending": 1, "outer_planes_before_relaxing": "In₂Ga₂O₆, In₂Ga₂O₆ at 1.7 Å", "on_the_relaxed_bare_face": "each element's outermost atom lies at a depth of 0.0 Å for O, 0.2 Å for In and 0.3 Å for Ga", "hse06_gap_eV": 3.3, "r2scan_rvv10_gap_without_spin_orbit_coupling_eV": 2.19, "spin_orbit_coupling_included": true, "bare_ionisation_energy_eV": 7.21, "bare_electron_affinity_eV": 3.91}, "film": {"formula": "GeTe", "space_group": "Fm-3m", "lattice_lengths_A": [5.945, 5.945, 5.945], "face": "(100)", "cells_in_the_ending": 1, "outer_planes_before_relaxing": "GeTe, GeTe at 3.0 Å", "on_the_relaxed_bare_face": "each element's outermost atom lies at a depth of 0.0 Å for Te and 0.2 Å for Ge", "note": "The lattice lengths are the unstrained crystal's, and the bare levels the strained film's.", "hse06_gap_eV": 0.28, "r2scan_rvv10_gap_without_spin_orbit_coupling_eV": 0.12, "spin_orbit_coupling_included": true, "bare_ionisation_energy_eV": 4.29, "bare_electron_affinity_eV": 4.01}, "fit": "4 cells of GeTe(100) on 1 of InGaO₃(11-20), with [001] along [1-100], in 69.2 Å² and 174 atoms; the film is strained by +1.2% and −3.2% in the plane and +0.7% along its normal", "values": {"valence_offset_eV": 3.29, "conduction_offset_eV": 0.28, "work_of_separation_J_per_m2": 1.05, "shortest_distance_across_A": 1.97, "interface_dipole_eV": 0.37, "alignment": "staggered (type II), with the lower conduction edge in InGaO₃ and the higher valence edge in GeTe"}, "standard_errors": {"valence_offset_eV": 0.2, "conduction_offset_eV": 0.2, "interface_dipole_eV": 0.2}, "definitions": {"valence_offset_eV": "The film's valence edge less the substrate's.", "conduction_offset_eV": "The film's conduction edge less the substrate's.", "work_of_separation_J_per_m2": "The energy to part the interface into two relaxed slabs, with the film still strained.", "shortest_distance_across_A": "The shortest distance between an atom of the substrate and one of the film.", "interface_dipole_eV": "How far joining raises the film's levels against the substrate's, from where a common vacuum level puts them.", "standard_errors": "Rough allowances for tied endings, a field in a slab, charge in r²SCAN's bands or a semimetal's gap on the k-mesh. They aren't statistical, and leave out the method's own error."}, "search": ["the learned potential PET-MAD, with D3's dispersion, relaxed 32 placings, and has a work of separation of 1.10 J/m² for this one", "InGaO₃ ends, before relaxing and in one cell of its face, in In₂Ga₂O₆, In₂Ga₂O₆ at 1.7 Å", "GeTe ends, before relaxing and in one cell of its face, in GeTe, GeTe at 3.0 Å"], "other_endings": [], "bonding": "shortest distance across 1.97 Å (Ge–O, the film's atom first); contacts within 1.17 times their covalent radii and 0.7 Å of both atoms' shortest: Ge–O 4.3 per nm² at 1.97–2.01 Å, Te–Ga 2.9 per nm² at 2.70–2.81 Å, Te–In 2.9 per nm² at 2.79 Å", "structure": {"cell_A": [[5.753, 0.0, 0.0], [0.0, 12.027, 0.0], [0.0, 0.0, 53.76]], "symbols": "In In Ga Ga O O O O O O In In Ga Ga O O O O O O In In Ga Ga O O O O O O In In Ga Ga O O O O O O In In Ga Ga O O O O O O In In Ga Ga O O O O O O In In Ga Ga O O O O O O In In Ga Ga O O O O O O In In Ga Ga O O O O O O In In Ga Ga O O O O O O In In Ga Ga O O O O O O Ge Te Ge Te Ge Te Ge Te Ge Te Ge Te Ge Te Ge Te Ge Te Ge Te Ge Te Ge Te Ge Te Ge Te Ge Te Ge Te Ge Te Ge Te Ge Te Ge Te Ge Te Ge Te Ge Te Ge Te Ge Te Ge Te Ge Te Ge Te Ge Te Ge Te Ge Te Ge Te", "substrate_atoms": 110, "positions_from_the_learned_potential_A": [[5.73, 11.67, 7.03], [0.03, 5.65, 7.03], [4.19, 2.96, 7.11], [1.57, 8.97, 7.11], [0.24, 3.33, 6.93], [5.51, 9.35, 6.93], [4.14, 1.07, 6.87], [1.91, 10.85, 6.83], [1.61, 7.08, 6.87], [3.85, 4.84, 6.82], [2.87, 0.06, 8.45], [2.88, 6.08, 8.45], [1.09, 2.98, 8.56], [4.67, 9.0, 8.56], [2.98, 2.9, 8.57], [2.77, 8.91, 8.57], [0.97, 1.01, 8.47], [4.65, 10.97, 8.73], [4.79, 7.02, 8.47], [1.11, 4.96, 8.73], [5.74, 0.05, 10.24], [0.01, 6.07, 10.24], [3.88, 3.02, 10.26], [1.87, 9.03, 10.26], [0.05, 2.94, 10.19], [5.7, 8.95, 10.19], [3.82, 1.06, 10.24], [1.88, 10.99, 10.19], [1.93, 7.07, 10.24], [3.88, 4.97, 10.19], [2.88, 0.0, 11.88], [2.88, 6.01, 11.88], [0.96, 3.01, 11.88], [4.79, 9.02, 11.88], [2.88, 3.01, 11.88], [2.88, 9.02, 11.88], [0.96, 1.05, 11.88], [4.79, 10.98, 11.88], [4.79, 7.07, 11.88], [0.96, 4.96, 11.88], [5.75, 0.0, 13.54], [5.75, 6.01, 13.54], [3.84, 3.01, 13.54], [1.92, 9.02, 13.54], [5.75, 3.01, 13.54], [5.75, 9.02, 13.54], [3.84, 1.05, 13.54], [1.92, 10.98, 13.54], [1.92, 7.07, 13.54], [3.84, 4.96, 13.54], [2.88, 0.0, 15.2], [2.88, 6.01, 15.2], [0.96, 3.01, 15.2], [4.79, 9.02, 15.2], [2.88, 3.01, 15.2], [2.88, 9.02, 15.2], [0.96, 1.05, 15.2], [4.79, 10.98, 15.2], [4.79, 7.07, 15.2], [0.96, 4.96, 15.2], [5.75, 0.0, 16.86], [5.75, 6.01, 16.86], [3.84, 3.01, 16.86], [1.92, 9.02, 16.86], [5.75, 3.01, 16.86], [5.75, 9.02, 16.86], [3.84, 1.05, 16.86], [1.92, 10.98, 16.86], [1.92, 7.07, 16.86], [3.84, 4.96, 16.86], [2.88, 0.0, 18.52], [2.88, 6.01, 18.52], [0.96, 3.01, 18.52], [4.79, 9.02, 18.52], [2.88, 3.01, 18.52], [2.88, 9.02, 18.52], [0.96, 1.05, 18.52], [4.79, 10.98, 18.52], [4.79, 7.07, 18.52], [0.96, 4.96, 18.52], [0.0, 12.0, 20.14], [5.74, 6.01, 20.15], [3.83, 2.99, 20.16], [1.91, 9.01, 20.16], [5.73, 3.04, 20.16], [5.73, 9.05, 20.22], [3.85, 1.03, 20.22], [1.92, 10.95, 20.16], [1.9, 7.06, 20.22], [3.84, 4.97, 20.18], [2.87, 11.93, 21.8], [2.87, 5.96, 21.81], [0.92, 3.01, 21.81], [4.81, 9.06, 21.9], [2.84, 3.09, 21.82], [2.88, 9.08, 21.86], [1.03, 1.04, 21.72], [4.85, 11.02, 21.95], [4.77, 7.09, 21.84], [0.9, 4.98, 21.89], [5.71, 0.4, 23.4], [5.75, 6.11, 23.44], [3.78, 3.02, 23.47], [1.95, 9.05, 23.5], [5.62, 2.73, 23.35], [0.04, 8.91, 23.59], [3.58, 1.0, 23.55], [1.92, 11.03, 23.55], [2.03, 7.0, 23.54], [3.8, 5.01, 23.54], [2.81, 3.24, 46.74], [5.74, 2.95, 46.94], [5.7, 3.16, 44.07], [2.87, 2.98, 43.96], [2.85, 3.07, 40.95], [5.72, 3.07, 40.95], [5.72, 3.07, 37.96], [2.85, 3.07, 37.96], [2.85, 3.07, 34.97], [5.72, 3.07, 34.97], [5.72, 3.07, 31.98], [2.85, 3.07, 31.98], [2.87, 3.28, 29.06], [5.72, 2.98, 28.98], [0.01, 3.16, 26.19], [2.82, 2.92, 26.02], [2.81, 9.25, 46.74], [5.74, 8.96, 46.94], [5.7, 9.17, 44.07], [2.87, 8.99, 43.96], [2.85, 9.09, 40.95], [5.72, 9.09, 40.95], [5.72, 9.09, 37.96], [2.85, 9.09, 37.96], [2.85, 9.09, 34.97], [5.72, 9.09, 34.97], [5.72, 9.09, 31.98], [2.85, 9.09, 31.98], [2.78, 9.29, 29.1], [5.74, 9.02, 29.0], [5.57, 9.12, 25.6], [2.89, 8.91, 26.0], [5.69, 6.25, 46.74], [2.86, 5.95, 46.94], [2.82, 6.17, 44.07], [5.74, 5.99, 43.96], [5.72, 6.08, 40.95], [2.85, 6.08, 40.95], [2.85, 6.08, 37.96], [5.72, 6.08, 37.96], [5.72, 6.08, 34.97], [2.85, 6.08, 34.97], [2.85, 6.08, 31.98], [5.72, 6.08, 31.98], [5.68, 6.28, 29.17], [2.87, 6.02, 29.06], [2.88, 5.98, 25.12], [5.75, 5.94, 26.21], [5.69, 0.23, 46.74], [2.86, 11.97, 46.94], [2.82, 0.15, 44.07], [5.74, 12.0, 43.96], [5.72, 0.07, 40.95], [2.85, 0.07, 40.95], [2.85, 0.07, 37.96], [5.72, 0.07, 37.96], [5.72, 0.07, 34.97], [2.85, 0.07, 34.97], [2.85, 0.07, 31.98], [5.72, 0.07, 31.98], [5.62, 0.17, 29.14], [2.84, 12.03, 29.06], [2.8, 11.98, 25.07], [5.72, 11.89, 26.11]], "relaxed_positions_A": [[5.73, 11.67, 7.03], [0.03, 5.65, 7.03], [4.19, 2.96, 7.11], [1.57, 8.97, 7.11], [0.24, 3.33, 6.93], [5.51, 9.35, 6.93], [4.14, 1.07, 6.87], [1.91, 10.85, 6.83], [1.61, 7.08, 6.87], [3.85, 4.84, 6.82], [2.87, 0.06, 8.45], [2.88, 6.08, 8.45], [1.09, 2.98, 8.56], [4.67, 9.0, 8.56], [2.98, 2.9, 8.57], [2.77, 8.91, 8.57], [0.97, 1.01, 8.47], [4.65, 10.97, 8.73], [4.79, 7.02, 8.47], [1.11, 4.96, 8.73], [5.74, 0.05, 10.24], [0.01, 6.07, 10.24], [3.88, 3.02, 10.26], [1.87, 9.03, 10.26], [0.05, 2.94, 10.19], [5.7, 8.95, 10.19], [3.82, 1.06, 10.24], [1.88, 10.99, 10.19], [1.93, 7.07, 10.24], [3.88, 4.97, 10.19], [2.88, 0.0, 11.88], [2.88, 6.01, 11.88], [0.96, 3.01, 11.88], [4.79, 9.02, 11.88], [2.88, 3.01, 11.88], [2.88, 9.02, 11.88], [0.96, 1.05, 11.88], [4.79, 10.98, 11.88], [4.79, 7.07, 11.88], [0.96, 4.96, 11.88], [5.75, 0.0, 13.54], [5.75, 6.01, 13.54], [3.84, 3.01, 13.54], [1.92, 9.02, 13.54], [5.75, 3.01, 13.54], [5.75, 9.02, 13.54], [3.84, 1.05, 13.54], [1.92, 10.98, 13.54], [1.92, 7.07, 13.54], [3.84, 4.96, 13.54], [2.88, 0.0, 15.2], [2.88, 6.01, 15.2], [0.96, 3.01, 15.2], [4.79, 9.02, 15.2], [2.88, 3.01, 15.2], [2.88, 9.02, 15.2], [0.96, 1.05, 15.2], [4.79, 10.98, 15.2], [4.79, 7.07, 15.2], [0.96, 4.96, 15.2], [5.75, 0.0, 16.86], [5.75, 6.01, 16.86], [3.84, 3.01, 16.86], [1.92, 9.02, 16.86], [5.75, 3.01, 16.86], [5.75, 9.02, 16.86], [3.84, 1.05, 16.86], [1.92, 10.98, 16.86], [1.92, 7.07, 16.86], [3.84, 4.96, 16.86], [2.88, 0.0, 18.52], [2.88, 6.01, 18.52], [0.96, 3.01, 18.52], [4.79, 9.02, 18.52], [2.88, 3.01, 18.52], [2.88, 9.02, 18.52], [0.96, 1.05, 18.52], [4.79, 10.98, 18.52], [4.79, 7.07, 18.52], [0.96, 4.96, 18.52], [0.0, 11.96, 20.16], [5.74, 5.99, 20.17], [3.84, 3.0, 20.16], [1.9, 9.02, 20.17], [5.74, 3.08, 20.16], [5.72, 9.08, 20.22], [3.86, 1.04, 20.19], [1.93, 10.95, 20.14], [1.89, 7.07, 20.2], [3.82, 4.98, 20.18], [2.86, 12.0, 21.83], [2.88, 6.02, 21.85], [0.96, 3.02, 21.81], [4.77, 9.07, 21.9], [2.87, 3.0, 21.79], [2.86, 9.01, 21.84], [1.01, 1.07, 21.66], [4.79, 11.02, 21.94], [4.81, 7.11, 21.83], [0.96, 4.98, 21.89], [5.78, 0.34, 23.4], [5.72, 6.06, 23.44], [3.88, 3.06, 23.41], [1.85, 9.15, 23.45], [5.72, 2.71, 23.38], [-0.07, 8.93, 23.63], [3.63, 1.07, 23.6], [1.74, 11.02, 23.33], [1.97, 7.08, 23.57], [3.92, 4.94, 23.36], [2.82, 3.23, 46.81], [5.75, 2.94, 47.01], [5.71, 3.16, 44.14], [2.87, 2.97, 44.03], [2.85, 3.07, 41.02], [5.73, 3.07, 41.02], [5.73, 3.07, 38.03], [2.85, 3.07, 38.03], [2.85, 3.07, 35.04], [5.73, 3.07, 35.04], [5.73, 3.07, 32.05], [2.85, 3.07, 32.05], [2.92, 3.32, 29.15], [5.77, 3.05, 29.05], [0.1, 3.17, 26.22], [2.9, 3.08, 26.04], [2.82, 9.25, 46.81], [5.75, 8.96, 47.01], [5.71, 9.17, 44.14], [2.87, 8.99, 44.03], [2.85, 9.08, 41.02], [5.73, 9.08, 41.02], [5.73, 9.08, 38.03], [2.85, 9.08, 38.03], [2.85, 9.08, 35.04], [5.73, 9.08, 35.04], [5.73, 9.08, 32.05], [2.85, 9.08, 32.05], [2.8, 9.31, 29.19], [5.71, 9.08, 29.1], [5.49, 9.15, 25.59], [2.76, 9.1, 25.98], [5.69, 6.24, 46.81], [2.87, 5.95, 47.01], [2.83, 6.16, 44.14], [5.75, 5.98, 44.03], [5.73, 6.08, 41.02], [2.85, 6.08, 41.02], [2.85, 6.08, 38.03], [5.73, 6.08, 38.03], [5.73, 6.08, 35.04], [2.85, 6.08, 35.04], [2.85, 6.08, 32.05], [5.73, 6.08, 32.05], [5.7, 6.33, 29.24], [2.88, 6.07, 29.12], [2.68, 6.43, 25.33], [5.81, 6.0, 26.23], [5.69, 0.23, 46.81], [2.87, 11.96, 47.01], [2.83, 0.15, 44.14], [5.75, 11.99, 44.03], [5.73, 0.06, 41.02], [2.85, 0.06, 41.02], [2.85, 0.06, 38.03], [5.73, 0.06, 38.03], [5.73, 0.06, 35.04], [2.85, 0.06, 35.04], [2.85, 0.06, 32.05], [5.73, 0.06, 32.05], [5.73, 0.24, 29.2], [2.83, 12.07, 29.12], [2.98, 12.42, 25.34], [5.62, 11.98, 26.16]], "largest_force_eV_per_A": 0.035}, "notes_on_the_results": {"warnings": ["The slab of InGaO₃ carries a field, by which its levels are put 0.16 eV lower at the interface than in its middle. The values are less sure for that.", "In r²SCAN's narrower gaps the two crystals' bands overlap, so charge that passes between them may make the offsets too small."]}, "run_times": ["structure search with the learned potential PET-MAD and D3 (174 atoms): 370 s on 16 vCPUs (Intel Xeon).", "r²SCAN+rVV10 potentials and edges of a bulk crystal in our DFT code, 2 runs (2 to 10 atoms): 3 to 6 s each on 16 vCPUs (AMD EPYC).", "HSE06 band edges of a bulk crystal in our DFT code, 2 runs (2 to 10 atoms): 5 to 8 s each on 16 vCPUs (AMD EPYC).", "r²SCAN+rVV10 relaxation of a slab in our DFT code, 3 runs (64 to 174 atoms): 97 to 2,200 s each on 16 vCPUs (AMD EPYC, Intel Xeon).", "r²SCAN+rVV10 single point of a slab in our DFT code, 3 runs (64 to 174 atoms): 54 to 215 s each on 16 vCPUs (AMD EPYC, Intel Xeon)."]}